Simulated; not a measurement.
{"material": "I4/mmm K₂HgO₂(101) on P6₃mc AlN(11-20)", "family": "junctions of semiconductors and insulators", "design": {"substrate": "AlN", "film": "K2HgO2", "fit": 1}, "method": "One abrupt interface between two stoichiometric slabs in vacuum, at 0 K, with the film strained to the substrate. Indices are on the axes of each space group's standard setting. Each crystal was relaxed beforehand in r²SCAN+rVV10 in VASP. The learned potential PET-MAD ranked its faces and endings, and with D3 chose the arrangement, and but for magnetic metals and some other magnets set the film's thinning and inner displacements and each slab's far face, which DFT holds as they are. r²SCAN+rVV10 in our DFT code (PAW, 480 eV, dipole correction) relaxed up to 6 Å on each side of the interface, and the same atoms of each slab alone, for up to three pairs of endings. The values are those of the pair with the highest work of separation less the cost of its two cuts, which is the potential's less what the bare slabs gain in DFT. Band edges are those of the unstrained bulk crystals in HSE06, plus any spin–orbit shift from r²SCAN in VASP, lined up by the atoms' potentials in each slab's middle, and followed to the interface along any field there.", "check_against_measurements": {"summary": "The valence offsets were compared with published measurements on 103 pairs, whatever face was measured, and the conduction offsets on 40, many of them derived from measured gaps. They were 0.91 and 0.93 eV off (root mean square). Half of the valence offsets were within 0.38 eV, but 19 missed by over 1 eV, and the worst by 3.9 eV. Sorted afterwards, those with a face that is said to be made neutral by a partly filled plane, or with a warning of a field, did no better than predicting no change, and those with a gap of over 6 eV were about 1.2 eV off. The work and the dipole are unchecked. About a fifth of the library was added after this comparison: most of its magnets, ordered alloys and semimetals, every crystal of over 24 atoms, and those with Pr, Nd or a noble gas.", "properties": {"valence offset": {"bar": "missed, with a mean error in a change of 0.92 eV, against a bar of 0.35 and 1.76 for predicting no change", "least_change_taken_as_resolved": "0.95 eV"}, "conduction offset": {"bar": "missed, with a mean error in a change of 0.70 eV, against a bar of 0.35 and 1.42 for predicting no change", "least_change_taken_as_resolved": "0.95 eV"}}}, "known_limit": "Our DFT code often warns that a k-mesh, which is shifted off Γ, lacks the crystal's symmetry. For 107 bulk crystals with that warning, the HSE06 gaps were within 0.1 eV of VASP's. Its effect on the slabs is untested.", "warnings": ["Nothing tests how far the two crystals would react in time, or whether this interface could be grown. Other faces, endings or oxygen contents can give very different values."], "substrate": {"formula": "AlN", "space_group": "P6_3mc", "lattice_lengths_A": [3.102, 3.102, 4.972], "face": "(11-20)", "cells_in_the_ending": 1, "outer_planes_before_relaxing": "Al₂N₂, Al₂N₂ at 1.6 Å", "on_the_relaxed_bare_face": "each element's outermost atom lies at a depth of 0.0 Å for N and 0.2 Å for Al", "hse06_gap_eV": 5.64, "r2scan_rvv10_gap_without_spin_orbit_coupling_eV": 4.88, "spin_orbit_coupling_included": false, "bare_ionisation_energy_eV": 6.85, "bare_electron_affinity_eV": 1.2}, "film": {"formula": "K2HgO2", "space_group": "I4/mmm", "lattice_lengths_A": [3.856, 3.856, 13.988], "face": "(101)", "cells_in_the_ending": 1, "outer_planes_before_relaxing": "K, O at 0.7 Å, Hg at 1.2 Å, O at 1.8 Å", "on_the_relaxed_bare_face": "each element's outermost atom lies at a depth of 0.0 Å for K, 0.8 Å for O and 1.1 Å for Hg", "note": "The lattice lengths are the unstrained crystal's, and the bare levels the strained film's.", "hse06_gap_eV": 3.29, "r2scan_rvv10_gap_without_spin_orbit_coupling_eV": 2.36, "spin_orbit_coupling_included": true, "bare_ionisation_energy_eV": 3.93, "bare_electron_affinity_eV": 0.64}, "fit": "3 cells of K₂HgO₂(101) on 3 of AlN(11-20), with [11-1] along [1-101], in 80.1 Å² and 219 atoms; the film is strained by −1.8% and −2.7% in the plane and +2.5% along its normal", "values": {"valence_offset_eV": -1.09, "conduction_offset_eV": -3.45, "work_of_separation_J_per_m2": 1.15, "shortest_distance_across_A": 1.83, "interface_dipole_eV": -4.01, "alignment": "staggered (type II), with the lower conduction edge in K₂HgO₂ and the higher valence edge in AlN"}, "standard_errors": {}, "definitions": {"valence_offset_eV": "The film's valence edge less the substrate's.", "conduction_offset_eV": "The film's conduction edge less the substrate's.", "work_of_separation_J_per_m2": "The energy to part the interface into two relaxed slabs, with the film still strained.", "shortest_distance_across_A": "The shortest distance between an atom of the substrate and one of the film.", "interface_dipole_eV": "How far joining raises the film's levels against the substrate's, from where a common vacuum level puts them."}, "search": ["the learned potential PET-MAD, with D3's dispersion, relaxed 32 placings, and has a work of separation of 1.28 J/m² for this one", "AlN ends, before relaxing and in one cell of its face, in Al₂N₂, Al₂N₂ at 1.6 Å", "K₂HgO₂ ends, before relaxing and in one cell of its face, in K, O at 0.7 Å, Hg at 1.2 Å, O at 1.8 Å"], "other_endings": [], "bonding": "shortest distance across 1.83 Å (O–Al, the film's atom first); contacts within 1.17 times their covalent radii and 0.7 Å of both atoms' shortest: O–Al 3.7 per nm² at 1.83–1.84 Å, K–N 5.0 per nm² at 2.58–3.19 Å, K–Al 3.7 per nm² at 2.90–3.37 Å", "structure": {"cell_A": [[4.972, 5.372, 0.0], [-9.944, 5.372, 0.0], [0.0, 0.0, 50.4]], "symbols": "Al Al N N Al Al N N Al Al N N Al Al N N Al Al N N Al Al N N Al Al N N Al Al N N Al Al N N Al Al N N Al Al N N Al Al N N Al Al N N Al Al N N Al Al N N Al Al N N Al Al N N Al Al N N Al Al N N Al Al N N Al Al N N Al Al N N Al Al N N Al Al N N Al Al N N Al Al N N Al Al N N Al Al N N Al Al N N Al Al N N Al Al N N Al Al N N Al Al N N Al Al N N Al Al N N Al Al N N K O Hg O K K O Hg O K K O Hg O K K O Hg O K K O Hg O K K O Hg O K K O Hg O K K O Hg O K K O Hg O K K O Hg O K K O Hg O K K O Hg O K K O Hg O K K O Hg O K K O Hg O K", "substrate_atoms": 144, "positions_from_the_learned_potential_A": [[-0.1, 6.11, 7.21], [-7.56, 4.64, 7.21], [-1.86, 6.27, 7.04], [-4.35, 9.85, 7.04], [-4.97, 3.57, 8.53], [-2.48, 7.18, 8.53], [-1.89, 8.95, 8.56], [-4.38, 7.16, 8.56], [-0.01, 6.26, 10.14], [-7.47, 4.48, 10.14], [-1.91, 6.28, 10.12], [-4.39, 9.84, 10.12], [-4.98, 3.58, 11.67], [-2.49, 7.17, 11.67], [-1.9, 8.95, 11.67], [-4.39, 7.16, 11.67], [-0.01, 6.27, 13.22], [-7.47, 4.48, 13.22], [-1.91, 6.27, 13.22], [-4.39, 9.85, 13.22], [-4.98, 3.58, 14.77], [-2.49, 7.16, 14.77], [-1.91, 8.95, 14.77], [-4.39, 7.16, 14.77], [-0.01, 6.27, 16.32], [-7.47, 4.48, 16.32], [-1.91, 6.27, 16.32], [-4.39, 9.85, 16.32], [-4.98, 3.58, 17.87], [-2.49, 7.16, 17.87], [-1.91, 8.95, 17.87], [-4.39, 7.16, 17.87], [-0.01, 6.27, 19.43], [-7.47, 4.47, 19.42], [-1.91, 6.27, 19.44], [-4.4, 9.85, 19.43], [-4.98, 3.58, 20.92], [-2.49, 7.16, 21.02], [-1.91, 8.96, 20.97], [-4.38, 7.16, 20.96], [-0.03, 6.25, 22.57], [-7.48, 4.5, 22.55], [-1.91, 6.28, 22.61], [-4.39, 9.84, 22.57], [-5.07, 3.39, 23.71], [-2.53, 7.33, 24.2], [-6.8, 3.68, 24.03], [-4.34, 7.19, 24.03], [-5.07, 6.11, 7.21], [2.38, 4.64, 7.21], [-6.84, 6.27, 7.04], [0.62, 4.48, 7.04], [-4.97, 8.94, 8.53], [-7.46, 7.18, 8.53], [3.08, 3.58, 8.56], [0.59, 1.79, 8.56], [-4.98, 6.26, 10.14], [2.48, 4.48, 10.14], [-6.88, 6.28, 10.12], [0.58, 4.47, 10.12], [-4.98, 8.95, 11.67], [-7.47, 7.17, 11.67], [3.07, 3.58, 11.67], [0.58, 1.79, 11.67], [-4.98, 6.27, 13.22], [2.48, 4.48, 13.22], [-6.88, 6.27, 13.22], [0.58, 4.48, 13.22], [-4.98, 8.95, 14.77], [-7.47, 7.16, 14.77], [3.07, 3.58, 14.77], [0.58, 1.79, 14.77], [-4.98, 6.27, 16.32], [2.48, 4.48, 16.32], [-6.88, 6.27, 16.32], [0.58, 4.48, 16.32], [-4.98, 8.95, 17.87], [-7.47, 7.16, 17.87], [3.07, 3.58, 17.87], [0.58, 1.79, 17.87], [-4.97, 6.27, 19.42], [2.49, 4.49, 19.42], [-6.87, 6.26, 19.4], [0.59, 4.48, 19.4], [-4.97, 8.94, 21.0], [-7.46, 7.16, 20.91], [3.07, 3.58, 20.96], [0.58, 1.78, 20.97], [-4.94, 6.31, 22.56], [2.51, 4.47, 22.55], [-6.85, 6.26, 22.45], [0.59, 4.46, 22.49], [-5.0, 8.92, 24.17], [-7.57, 7.34, 23.71], [3.1, 3.54, 24.03], [0.62, 1.77, 24.03], [-0.1, 0.73, 7.21], [-2.59, 4.64, 7.21], [3.11, 6.27, 7.04], [-4.35, 4.48, 7.04], [0.0, 3.57, 8.53], [-2.48, 1.8, 8.53], [-1.89, 3.58, 8.56], [0.59, 7.16, 8.56], [-0.01, 0.89, 10.14], [-2.49, 4.48, 10.14], [3.06, 6.28, 10.12], [-4.39, 4.47, 10.12], [-0.01, 3.58, 11.67], [-2.49, 1.79, 11.67], [-1.9, 3.58, 11.67], [0.58, 7.16, 11.67], [-0.01, 0.9, 13.22], [-2.49, 4.48, 13.22], [3.07, 6.27, 13.22], [-4.39, 4.48, 13.22], [-0.01, 3.58, 14.77], [-2.49, 1.79, 14.77], [-1.91, 3.58, 14.77], [0.58, 7.16, 14.77], [-0.01, 0.9, 16.32], [-2.49, 4.48, 16.32], [3.07, 6.27, 16.32], [-4.39, 4.48, 16.32], [-0.01, 3.58, 17.87], [-2.49, 1.79, 17.87], [-1.91, 3.58, 17.87], [0.58, 7.16, 17.87], [-0.02, 0.89, 19.42], [-2.49, 4.48, 19.43], [3.06, 6.28, 19.43], [-4.38, 4.48, 19.4], [-0.01, 3.57, 20.91], [-2.5, 1.79, 21.0], [-1.9, 3.59, 20.97], [0.57, 7.16, 20.98], [-0.03, 0.83, 22.55], [-2.5, 4.49, 22.56], [3.06, 6.25, 22.55], [-4.37, 4.51, 22.46], [-0.21, 3.32, 23.66], [-2.58, 1.73, 24.14], [-1.93, 3.5, 24.04], [0.58, 7.16, 24.04], [-5.18, 3.98, 43.36], [-4.65, 9.14, 42.54], [-5.51, 7.43, 42.2], [-6.39, 5.7, 41.79], [-2.61, 8.94, 40.85], [-4.64, 4.99, 39.65], [-4.2, 10.02, 38.87], [-5.04, 8.32, 38.36], [-5.86, 6.61, 37.8], [-7.11, 4.48, 37.1], [-4.17, 5.89, 35.81], [-8.74, 5.55, 35.11], [-4.58, 9.21, 34.55], [-5.39, 7.49, 33.99], [-6.64, 5.37, 33.29], [-3.71, 6.77, 32.0], [-4.96, 4.65, 31.3], [-4.16, 10.13, 30.72], [-5.01, 8.46, 30.06], [-6.31, 6.17, 29.5], [-3.34, 7.57, 28.31], [-4.99, 4.67, 27.62], [-8.75, 5.75, 26.47], [-4.63, 9.4, 25.88], [-5.56, 6.81, 26.27], [-1.87, 2.19, 43.36], [-1.34, 7.35, 42.54], [-2.2, 5.64, 42.2], [-3.07, 3.91, 41.79], [0.71, 7.15, 40.85], [-1.33, 3.2, 39.65], [-0.88, 8.23, 38.87], [-1.73, 6.53, 38.36], [-2.54, 4.82, 37.8], [-3.79, 2.69, 37.1], [-0.86, 4.1, 35.81], [-5.43, 3.76, 35.11], [-1.26, 7.42, 34.55], [-2.07, 5.7, 33.99], [-3.33, 3.58, 33.29], [-0.39, 4.98, 32.0], [-1.65, 2.86, 31.3], [-0.85, 8.34, 30.73], [-1.7, 6.67, 30.1], [-2.88, 4.4, 29.52], [0.09, 6.17, 28.2], [-0.89, 3.97, 27.72], [-6.02, 3.35, 26.54], [-2.08, 7.06, 25.96], [-2.92, 4.8, 26.06], [-8.5, 5.77, 43.36], [1.98, 5.56, 42.54], [1.12, 3.85, 42.2], [0.24, 2.12, 41.79], [4.02, 5.36, 40.85], [-7.96, 6.78, 39.65], [2.43, 6.44, 38.87], [1.58, 4.74, 38.36], [0.77, 3.03, 37.8], [-0.48, 0.9, 37.1], [-7.49, 7.68, 35.81], [-2.11, 1.97, 35.11], [2.05, 5.63, 34.55], [1.24, 3.91, 33.99], [-0.01, 1.79, 33.29], [2.92, 3.19, 32.0], [-8.28, 6.44, 31.3], [2.56, 6.54, 30.66], [1.75, 4.9, 29.95], [0.55, 2.72, 29.52], [3.54, 4.2, 28.07], [-7.85, 7.3, 27.36], [-1.4, 2.3, 26.83], [2.78, 6.26, 25.69], [1.36, 4.21, 26.0]], "relaxed_positions_A": [[-0.1, 6.11, 7.21], [-7.56, 4.64, 7.21], [-1.86, 6.27, 7.04], [-4.35, 9.85, 7.04], [-4.97, 3.57, 8.53], [-2.48, 7.18, 8.53], [-1.89, 8.95, 8.56], [-4.38, 7.16, 8.56], [-0.01, 6.26, 10.14], [-7.47, 4.48, 10.14], [-1.91, 6.28, 10.12], [-4.39, 9.84, 10.12], [-4.98, 3.58, 11.67], [-2.49, 7.17, 11.67], [-1.9, 8.95, 11.67], [-4.39, 7.16, 11.67], [-0.01, 6.27, 13.22], [-7.47, 4.48, 13.22], [-1.91, 6.27, 13.22], [-4.39, 9.85, 13.22], [-4.98, 3.58, 14.77], [-2.49, 7.16, 14.77], [-1.91, 8.95, 14.77], [-4.39, 7.16, 14.77], [-0.01, 6.27, 16.32], [-7.47, 4.48, 16.32], [-1.91, 6.27, 16.32], [-4.39, 9.85, 16.32], [-4.98, 3.58, 17.87], [-2.49, 7.16, 17.87], [-1.91, 8.95, 17.87], [-4.39, 7.16, 17.87], [-0.01, 6.27, 19.43], [-7.47, 4.46, 19.43], [-1.9, 6.27, 19.44], [-4.4, 9.84, 19.44], [-4.98, 3.58, 20.93], [-2.49, 7.15, 21.03], [-1.9, 8.95, 20.98], [-4.38, 7.16, 20.97], [-0.02, 6.24, 22.59], [-7.47, 4.49, 22.56], [-1.91, 6.28, 22.63], [-4.38, 9.82, 22.59], [-5.07, 3.38, 23.72], [-2.52, 7.33, 24.22], [-6.79, 3.68, 24.06], [-4.34, 7.17, 24.06], [-5.07, 6.11, 7.21], [2.38, 4.64, 7.21], [-6.84, 6.27, 7.04], [0.62, 4.48, 7.04], [-4.97, 8.94, 8.53], [-7.46, 7.18, 8.53], [3.08, 3.58, 8.56], [0.59, 1.79, 8.56], [-4.98, 6.26, 10.14], [2.48, 4.48, 10.14], [-6.88, 6.28, 10.12], [0.58, 4.47, 10.12], [-4.98, 8.95, 11.67], [-7.47, 7.17, 11.67], [3.07, 3.58, 11.67], [0.58, 1.79, 11.67], [-4.98, 6.27, 13.22], [2.48, 4.48, 13.22], [-6.88, 6.27, 13.22], [0.58, 4.48, 13.22], [-4.98, 8.95, 14.77], [-7.47, 7.16, 14.77], [3.07, 3.58, 14.77], [0.58, 1.79, 14.77], [-4.98, 6.27, 16.32], [2.48, 4.48, 16.32], [-6.88, 6.27, 16.32], [0.58, 4.48, 16.32], [-4.98, 8.95, 17.87], [-7.47, 7.16, 17.87], [3.07, 3.58, 17.87], [0.58, 1.79, 17.87], [-4.97, 6.27, 19.43], [2.49, 4.48, 19.43], [-6.87, 6.25, 19.4], [0.59, 4.48, 19.41], [-4.97, 8.94, 21.01], [-7.45, 7.16, 20.92], [3.07, 3.58, 20.97], [0.58, 1.77, 20.99], [-4.93, 6.3, 22.57], [2.52, 4.46, 22.56], [-6.84, 6.26, 22.47], [0.6, 4.45, 22.5], [-4.99, 8.91, 24.19], [-7.57, 7.34, 23.73], [3.1, 3.54, 24.06], [0.62, 1.76, 24.06], [-0.1, 0.73, 7.21], [-2.59, 4.64, 7.21], [3.11, 6.27, 7.04], [-4.35, 4.48, 7.04], [0.0, 3.57, 8.53], [-2.48, 1.8, 8.53], [-1.89, 3.58, 8.56], [0.59, 7.16, 8.56], [-0.01, 0.89, 10.14], [-2.49, 4.48, 10.14], [3.06, 6.28, 10.12], [-4.39, 4.47, 10.12], [-0.01, 3.58, 11.67], [-2.49, 1.79, 11.67], [-1.9, 3.58, 11.67], [0.58, 7.16, 11.67], [-0.01, 0.9, 13.22], [-2.49, 4.48, 13.22], [3.07, 6.27, 13.22], [-4.39, 4.48, 13.22], [-0.01, 3.58, 14.77], [-2.49, 1.79, 14.77], [-1.91, 3.58, 14.77], [0.58, 7.16, 14.77], [-0.01, 0.9, 16.32], [-2.49, 4.48, 16.32], [3.07, 6.27, 16.32], [-4.39, 4.48, 16.32], [-0.01, 3.58, 17.87], [-2.49, 1.79, 17.87], [-1.91, 3.58, 17.87], [0.58, 7.16, 17.87], [-0.01, 0.89, 19.43], [-2.49, 4.48, 19.43], [3.06, 6.28, 19.44], [-4.38, 4.48, 19.41], [0.0, 3.57, 20.92], [-2.5, 1.79, 21.01], [-1.89, 3.59, 20.99], [0.57, 7.15, 20.99], [-0.02, 0.81, 22.56], [-2.49, 4.49, 22.58], [3.07, 6.25, 22.56], [-4.36, 4.5, 22.47], [-0.21, 3.3, 23.67], [-2.57, 1.72, 24.15], [-1.92, 3.49, 24.06], [0.59, 7.15, 24.06], [-5.22, 4.04, 43.31], [-4.69, 9.2, 42.49], [-5.55, 7.49, 42.15], [-6.42, 5.76, 41.74], [-2.65, 9.0, 40.8], [-4.68, 5.05, 39.6], [-4.24, 10.08, 38.82], [-5.08, 8.38, 38.31], [-5.89, 6.67, 37.76], [-7.15, 4.54, 37.05], [-4.21, 5.94, 35.76], [-8.78, 5.61, 35.06], [-4.61, 9.26, 34.5], [-5.43, 7.55, 33.94], [-6.68, 5.42, 33.24], [-3.74, 6.83, 31.95], [-5.0, 4.7, 31.25], [-4.2, 10.19, 30.67], [-5.05, 8.51, 30.06], [-6.36, 6.22, 29.43], [-3.42, 7.64, 28.22], [-5.03, 4.7, 27.68], [-8.8, 5.76, 26.5], [-4.63, 9.38, 25.92], [-5.65, 6.78, 26.25], [-1.91, 2.25, 43.31], [-1.38, 7.41, 42.49], [-2.23, 5.7, 42.15], [-3.11, 3.97, 41.74], [0.67, 7.21, 40.8], [-1.37, 3.26, 39.6], [-0.92, 8.29, 38.82], [-1.77, 6.59, 38.31], [-2.58, 4.88, 37.76], [-3.83, 2.75, 37.05], [-0.9, 4.15, 35.76], [-5.47, 3.82, 35.06], [-1.3, 7.47, 34.5], [-2.11, 5.76, 33.94], [-3.36, 3.63, 33.24], [-0.43, 5.04, 31.95], [-1.68, 2.91, 31.25], [-0.88, 8.41, 30.66], [-1.74, 6.73, 30.07], [-2.94, 4.46, 29.45], [0.04, 6.21, 28.13], [-0.94, 4.0, 27.74], [-6.05, 3.37, 26.57], [-2.07, 7.05, 25.99], [-3.0, 4.82, 26.03], [-8.53, 5.83, 43.31], [1.94, 5.62, 42.49], [1.08, 3.91, 42.15], [0.2, 2.18, 41.74], [3.98, 5.42, 40.8], [-8.0, 6.84, 39.6], [2.39, 6.5, 38.82], [1.55, 4.8, 38.31], [0.74, 3.08, 37.76], [-0.52, 0.96, 37.05], [-7.53, 7.73, 35.76], [-2.15, 2.03, 35.06], [2.01, 5.68, 34.5], [1.2, 3.97, 33.94], [-0.05, 1.84, 33.24], [2.88, 3.25, 31.95], [-8.31, 6.49, 31.25], [2.52, 6.6, 30.63], [1.72, 4.95, 29.96], [0.52, 2.76, 29.48], [3.49, 4.23, 27.99], [-7.92, 7.33, 27.38], [-1.44, 2.35, 26.83], [2.79, 6.25, 25.73], [1.29, 4.23, 25.97]], "largest_force_eV_per_A": 0.075}, "run_times": ["structure search with the learned potential PET-MAD and D3 (219 atoms): 573 s on 16 vCPUs (AMD EPYC).", "r²SCAN+rVV10 potentials and edges of a bulk crystal in our DFT code, 2 runs (4 to 5 atoms): 4 to 7 s each on 16 vCPUs (AMD EPYC).", "HSE06 band edges of a bulk crystal in our DFT code, 2 runs (4 to 5 atoms): 8 to 10 s each on 16 vCPUs (AMD EPYC, Intel Xeon).", "r²SCAN+rVV10 relaxation of a slab in our DFT code, 3 runs (75 to 219 atoms): 53 to 354 s each on 16 vCPUs (AMD EPYC).", "r²SCAN+rVV10 single point of a slab in our DFT code, 3 runs (75 to 219 atoms): 48 to 187 s each on 16 vCPUs (AMD EPYC, Intel Xeon)."]}